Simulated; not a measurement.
{"series": "Pairs of W on a site of In with a defect on a site of Ga in crystalline InGaZnO4 with Ga and Zn ordered, at the charge +2", "what_changes": "the partner", "about": "These values are gathered from the members' own records, and the series may have further members that aren't given here. A pair of members is compared in the methods that have both. The methods disagree on it if two put it in opposite orders, each by more than any stated margin, and it's otherwise too close to tell if one is within that margin. Signs are counted likewise. A percentage is null where the mean size is within the margin. Agreement between methods doesn't show that they're right.", "quantities": [{"quantity": "the relaxation volume with the Fermi level tied to the conduction band's edge, in Å³", "methods_and_checks": ["Plane-wave PAW DFT, from supercells' stresses, with each method on its own lattice. Against measurements, and as a share of their mean size, HSE06 missed the volumes of 12 dopants in Si, Ge, GaAs and diamond by 20% on average, the pressure shifts of 16 levels in Si, Ge, GaAs and InP by 19%, and the traceless dipoles of 6 defects in Si and diamond by 26%, with every clear sign right. Most of those levels' shifts are largely the band's own. No other host was checked, and so no oxide or nitride."], "members": [{"member": "Zn on a site of Ga", "HSE06": 17.3, "DD-r²SCAN": 15.8, "r²SCAN": 14.8}, {"member": "a vacancy of Ga", "HSE06": 14.1, "DD-r²SCAN": 12.6, "r²SCAN": 8.2, "HSEsol": 11.4}], "agreement": {"margin": 0.7, "all methods": {"on_each_member's_sign": {"agree": 2, "disagree": 0}, "on_each_pair's_order": {"agree": 1, "disagree": 0}}, "DD-r²SCAN against HSE06": {"on_each_member's_sign": {"agree": 2, "disagree": 0}, "on_each_pair's_order": {"agree": 1, "disagree": 0}, "mean_difference": -1.5, "mean_absolute_difference_as_percent_of_the_mean_size": 9.6, "mean_absolute_difference_in_changes_between_members_as_percent_of_their_mean_size": 0.0}, "r²SCAN against HSE06": {"on_each_member's_sign": {"agree": 2, "disagree": 0}, "on_each_pair's_order": {"agree": 1, "disagree": 0}, "mean_difference": -4.2, "mean_absolute_difference_as_percent_of_the_mean_size": 26.8, "mean_absolute_difference_in_changes_between_members_as_percent_of_their_mean_size": 106.2}}}]}